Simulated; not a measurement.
{"reaction": "Si(OCH3)4 + HCl → SiCl(OCH3)3 + CH3OH", "what": "Protolysis in the gas: the Cl of HCl takes the place of CH3O on Si, and that leaves with its H.", "about": "One reaction of two uncharged molecules in the gas. The first is a precursor for atomic layer or chemical vapour deposition, a fragment of one or the product of its earlier exchanges, and the other a co-reactant, etchant, by-product or radical that it may meet. Such reactions run where doses overlap, and are only analogues of those on a surface. The reaction was listed by rule, so the same pair may react faster in another way, and its molecules may never have been made. Each is taken as a monomer, though some, such as BH3 and many of Al's, dimerise. Formulas show which atoms are joined, and no multiple bonds.", "method": {"program": "PySCF 2.15.1, in Gaussian basis sets with density fitting. Elements beyond Kr have scalar-relativistic core potentials, and lighter ones no relativity.", "search": "The learned potential OrbMol-v2 searched each molecule's shapes, conformers and spins. It sought the path from random guesses with the bonds half made, and by drawing the free molecules together, and followed each saddle down on both sides. Isomers of one complex are taken to interconvert freely.", "structures": "The lowest few forms of each molecule and the lowest path's saddles were relaxed in ωB97X-D3(BJ), in def2-TZVP with def2-SVP on C and H. So were that path's intermediates, and the reactants' complex and the deepest one where the potential binds them by over 34 kJ/mol, in one whole spin. That functional also gave the harmonic vibrations (by finite differences), the dipoles, the Mayer bond orders and the Hirshfeld charges, whose free atoms are spherical, spin-restricted Hartree–Fock ones.", "energies": "Single points on those structures in def2-TZVPD, with no counterpoise correction. ωB97M-V is the main method, and each molecule has the spin that is lowest in it. Open shells are unrestricted, and so is a singlet saddle, pair's complex or molecule with a partly filled d shell, where ωB97X-D3(BJ) finds that lower. Those states were tested for stability only in that functional, from which the others start. The d⁰ molecules of Cr, Ru and Os were tested too, unless a doubt says otherwise, but are taken as open shells only where all four functionals prefer that by 8 kJ/mol or more, since exact exchange favours it. Other singlet molecules are restricted and untested. r²SCAN has no exact exchange, and usually puts barriers too low. Spin–orbit coupling is left out, but for the levels of free O, OH and halogen atoms, which are from separate first-order PBE0 runs in our DFT code.", "CCSD(T)": "On restricted Hartree–Fock orbitals with a frozen core, in def2-TZVPP, plus MP2's change on going to def2-QZVPP. It isn't extrapolated to a complete basis. Transition metals' outer s and p shells, and the d shells of Ga to Br and In to I, are correlated in these valence bases with no counterpoise correction, which overbinds their saddles and complexes (by up to 26 kJ/mol, or 39%, in a few tests in MP2).", "thermal_terms": "Ideal gases at 1 bar, of rigid rotors with unscaled harmonic vibrations, each in one conformer. The entropy of modes under about 100 cm⁻¹ is damped by Grimme's formula. All the methods share these terms."}, "known_errors": ["Against measurements on small molecules, ωB97M-V missed three of our five marks. Its reaction enthalpies are off by 7 kJ/mol on average (8%) in 27 cases with no transition metal, which passed, and by 20 (24%) in 14 with one, which missed. Its 16 rates of abstraction are off threefold on average, which passed. Its 12 other rates are off twentyfold, and their changes between like cases by 106%, which missed. The worst are its only two of transition metals: Ti(NMe2)4 with NH3 is ten million times too slow, for no known reason, and Fe(CO)4 with H2, which changes spin, 20,000 times too fast. Its 20 activation energies are off by 7 kJ/mol (42%), which missed. In that order CCSD(T), which lacks that Ti case, is off by 6%, 16%, elevenfold, eightfold and 21%. Four more cases have no calculated rate. Nearly all the rates are of silanes and germanes, and none is of Mo, W, Ru, Rh or Ir, nor of an exchange between centres, a silylation, an addition to an oxo or a transfer of O.", "In 47 random cases with a rate, most of them small, a separate search from other random starts gave one over ten times higher in 1 (2%), by 300,000 times, and over ten times lower in 2.", "DFT refines only the potential's lowest saddle for a stage, unless that fails. "], "molecules": {"Si(OCH3)4": {"spin": "singlet", "reacting_bonds": ["Si–O 1.63 Å, order 1.21"], "charges_e": ["Si +0.55"], "dipole_D": 0.01, "symmetry_number": 2}, "HCl": {"spin": "singlet", "reacting_bonds": ["H–Cl 1.28 Å, order 0.99"], "dipole_D": 1.26, "symmetry_number": 1}, "SiCl(OCH3)3": {"spin": "singlet", "reacting_bonds": ["Si–Cl 2.06 Å, order 1.11"], "charges_e": ["Si +0.51"], "dipole_D": 0.05, "symmetry_number": 3}, "CH3OH": {"spin": "singlet", "reacting_bonds": ["H–O 0.96 Å, order 0.98"], "dipole_D": 1.78, "symmetry_number": 1}}, "reaction_enthalpy_at_298_K_kJ_mol": {"ωB97M-V": 11.5, "PW6B95-D3(BJ)": 8.4, "PBE0-D3(BJ)": 4.9, "r²SCAN-D4": 10.0, "CCSD(T)": 14.6, "range": "9.7 kJ/mol, 98% of their mean size", "signs": "agree"}, "of_which_zero_point_kJ_mol": 9.5, "reaction_entropy_at_298_K_J_mol_K": 19.5, "ωB97M-V_reaction_free_energy_at_1_bar_kJ_mol": {"100 °C": 3.6, "200 °C": 0.9, "300 °C": -1.9, "400 °C": -4.7}, "paths": [{"whole_spin": "singlet", "tries": 224, "path": "The lowest found, which DFT didn't confirm whole, so it has no rate. A lower one may exist.", "stages": [{"no_saddle_in_DFT": "The potential has one between the reactants' complex and the products' complex. DFT converged no saddle from it.", "electronic_energy_of_the_potentials_saddle_over_the_free_reactants_kJ_mol": {"ωB97M-V": 52.3, "PW6B95-D3(BJ)": 48.2, "PBE0-D3(BJ)": 50.4, "r²SCAN-D4": 50.9, "range": "4.1 kJ/mol, 8% of their mean size", "signs": "agree"}}]}], "run_times": ["search over shapes, conformers and spins, with the learned potential OrbMol-v2, 4 runs (2 to 21 atoms): 10 to 131 s each on 4 vCPUs (AMD EPYC).", "ωB97X-D3(BJ) relaxations and vibrations, and single points in four functionals, in PySCF, 2 runs (17 to 21 atoms): 909 to 1,217 s each on 8 vCPUs (AMD EPYC).", "ωB97X-D3(BJ) relaxations and vibrations, and single points in four functionals, in PySCF, 2 runs (2 to 6 atoms): 8 to 31 s each on 4 vCPUs (AMD EPYC).", "search for a reaction's path, with the learned potential OrbMol-v2, 2 runs (23 atoms): 911 to 988 s each on 16 vCPUs (AMD EPYC, Intel Xeon).", "ωB97X-D3(BJ) saddle search and vibrations, and single points in four functionals, in PySCF (23 atoms): 7,860 s on 16 vCPUs (AMD EPYC).", "CCSD(T) in a triple-zeta basis, and MP2 in that and a quadruple-zeta one, in PySCF, 2 runs (17 to 21 atoms): 2,920 to 3,160 s each on 32 vCPUs (AMD EPYC).", "CCSD(T) in a triple-zeta basis, and MP2 in that and a quadruple-zeta one, in PySCF, 2 runs (2 to 6 atoms): 4 to 21 s each on 4 vCPUs (AMD EPYC)."]}